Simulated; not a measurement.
{"material": "Pnma Bi₂S₃(100) on F-43m BeSe(100)", "family": "junctions of semiconductors and insulators", "design": {"substrate": "BeSe", "film": "Bi2S3", "fit": 1}, "method": "One abrupt interface between two stoichiometric slabs in vacuum, at 0 K, with the film strained to the substrate. Indices are on the axes of each space group's standard setting. Each crystal was relaxed beforehand in r²SCAN+rVV10 in VASP. The learned potential PET-MAD ranked its faces and endings, and with D3 chose the arrangement, and but for magnetic metals and some other magnets set the film's thinning and inner displacements and each slab's far face, which DFT holds as they are. r²SCAN+rVV10 in our DFT code (PAW, 480 eV, dipole correction) relaxed up to 6 Å on each side of the interface, and the same atoms of each slab alone, for up to three pairs of endings. The values are those of the pair with the highest work of separation less the cost of its two cuts, which is the potential's less what the bare slabs gain in DFT. Band edges are those of the unstrained bulk crystals in HSE06, plus any spin–orbit shift, lined up by the atoms' potentials in each slab's middle, and followed to the interface along any field there. The spin–orbit shifts of Bi₂S₃ are HSE06's own, on that build. They're how far the whole zone's edges move, against the mean potential, when the coupling is turned on. The spin–orbit shifts of BeSe are from r²SCAN in VASP.", "check_against_measurements": {"summary": "The valence offsets were compared with published measurements on 103 pairs, whatever face was measured, and the conduction offsets on 40, many of them derived from measured gaps. They were 0.91 and 0.93 eV off (root mean square). Half of the valence offsets were within 0.38 eV, but 19 missed by over 1 eV, and the worst by 3.9 eV. Sorted afterwards, those with a face that is said to be made neutral by a partly filled plane, or with a warning of a field, did no better than predicting no change, and those with a gap of over 6 eV were about 1.2 eV off. The work and the dipole are unchecked. About a fifth of the library was added after this comparison: most of its magnets, ordered alloys and semimetals, every crystal of over 24 atoms, and those with Pr, Nd or a noble gas.", "properties": {"valence offset": {"bar": "missed, with a mean error in a change of 0.92 eV, against a bar of 0.35 and 1.76 for predicting no change", "least_change_taken_as_resolved": "0.95 eV"}, "conduction offset": {"bar": "missed, with a mean error in a change of 0.70 eV, against a bar of 0.35 and 1.42 for predicting no change", "least_change_taken_as_resolved": "0.95 eV"}}}, "known_limit": "Our DFT code often warns that a k-mesh, which is shifted off Γ, lacks the crystal's symmetry. For 107 bulk crystals with that warning, the HSE06 gaps were within 0.1 eV of VASP's. Its effect on the slabs is untested.", "warnings": ["Nothing tests how far the two crystals would react in time, or whether this interface could be grown. Other faces, endings or oxygen contents can give very different values."], "caution": "Some of these results are doubtful; see the notes after them.", "substrate": {"formula": "BeSe", "space_group": "F-43m", "lattice_lengths_A": [5.156, 5.156, 5.156], "face": "(100)", "cells_in_the_ending": 2, "outer_planes_before_relaxing": "Be, Se₂ at 1.3 Å, Be₂ at 2.6 Å", "on_the_relaxed_bare_face": "each element's outermost atom lies at a depth of 0.0 Å for Be and 0.1 Å for Se", "hse06_gap_eV": 3.34, "r2scan_rvv10_gap_without_spin_orbit_coupling_eV": 3.06, "spin_orbit_coupling_included": true, "bare_ionisation_energy_eV": 6.28, "bare_electron_affinity_eV": 2.95}, "film": {"formula": "Bi2S3", "space_group": "Pnma", "lattice_lengths_A": [11.379, 3.986, 11.102], "face": "(100)", "cells_in_the_ending": 1, "outer_planes_before_relaxing": "S, Bi at 0.6 Å, S at 1.0 Å, S at 1.9 Å", "on_the_relaxed_bare_face": "each element's outermost atom lies at a depth of 0.0 Å for S and 0.7 Å for Bi", "note": "The lattice lengths are the unstrained crystal's, and the bare levels the strained film's.", "hse06_gap_eV": 1.47, "r2scan_rvv10_gap_without_spin_orbit_coupling_eV": 1.64, "spin_orbit_coupling_included": true, "bare_ionisation_energy_eV": 6.11, "bare_electron_affinity_eV": 4.65}, "fit": "3 cells of Bi₂S₃(100) on 10 of BeSe(100), with [001] along [02-1], in 132.9 Å² and 260 atoms; the film is strained by +3.8% and −3.6% in the plane and +0.2% along its normal", "values": {"valence_offset_eV": -1.09, "conduction_offset_eV": -2.95, "work_of_separation_J_per_m2": 0.49, "shortest_distance_across_A": 2.01, "interface_dipole_eV": -1.26, "alignment": "staggered (type II), with the lower conduction edge in Bi₂S₃ and the higher valence edge in BeSe"}, "standard_errors": {}, "definitions": {"valence_offset_eV": "The film's valence edge less the substrate's.", "conduction_offset_eV": "The film's conduction edge less the substrate's.", "work_of_separation_J_per_m2": "The energy to part the interface into two relaxed slabs, with the film still strained.", "shortest_distance_across_A": "The shortest distance between an atom of the substrate and one of the film.", "interface_dipole_eV": "How far joining raises the film's levels against the substrate's, from where a common vacuum level puts them."}, "search": ["the learned potential PET-MAD, with D3's dispersion, relaxed 48 placings of 2 pairs of endings, and has a work of separation of 0.57 J/m² for this one", "BeSe(100) is made neutral by a partly filled outer plane, and ends, before relaxing and in 2 cells of its face, in Be, Se₂ at 1.3 Å, Be₂ at 2.6 Å", "Bi₂S₃ ends, before relaxing and in one cell of its face, in S, Bi at 0.6 Å, S at 1.0 Å, S at 1.9 Å"], "other_endings": null, "bonding": "shortest distance across 2.01 Å (S–Be, the film's atom first); contacts within 1.17 times their covalent radii and 0.7 Å of both atoms' shortest: S–Be 3.0 per nm² at 2.01–2.22 Å, Bi–Se 1.5 per nm² at 3.09–3.11 Å", "structure": {"cell_A": [[-3.645, 10.936, 0.0], [-10.936, -3.645, 0.0], [0.0, 0.0, 53.76]], "symbols": "Be Se Se Be Be Se Se Be Be Se Se Be Be Se Se Be Be Se Se Be Be Se Se Be Be Se Se Be Be Se Se Be Be Se Se Be Be Se Se Be Be Se Se Be Be Se Se Be Be Se Se Be Be Se Se Be Be Se Se Be Be Se Se Be Be Se Se Be Be Se Se Be Be Se Se Be Be Se Se Be Be Se Se Be Be Se Se Be Be Se Se Be Be Se Se Be Be Se Se Be Be Se Se Be Be Se Se Be Be Se Se Be Be Se Se Be Be Se Se Be Be Se Se Be Be Se Se Be Be Se Se Be Be Se Se Be Be Se Se Be S Bi S S Bi Bi S S Bi S S Bi S S Bi Bi S S Bi S S Bi S S Bi Bi S S Bi S S Bi S S Bi Bi S S Bi S S Bi S S Bi Bi S S Bi S S Bi S S Bi Bi S S Bi S S Bi S S Bi Bi S S Bi S S Bi S S Bi Bi S S Bi S S Bi S S Bi Bi S S Bi S S Bi S S Bi Bi S S Bi S S Bi S S Bi Bi S S Bi S S Bi S S Bi Bi S S Bi S", "substrate_atoms": 140, "positions_from_the_learned_potential_A": [[-9.1, 5.47, 6.88], [-9.11, 3.48, 6.96], [-5.47, 3.81, 6.96], [-10.94, 3.65, 8.29], [-7.29, 3.64, 8.29], [-7.3, 5.47, 9.6], [-7.28, 1.82, 9.6], [-9.11, 5.47, 10.89], [-9.11, 1.82, 10.88], [-9.11, 3.65, 12.16], [-5.47, 3.65, 12.16], [-10.94, 3.65, 13.45], [-7.29, 3.65, 13.45], [-7.29, 5.47, 14.74], [-7.29, 1.82, 14.74], [-9.11, 5.47, 16.03], [-9.11, 1.82, 16.03], [-9.11, 3.65, 17.32], [-5.47, 3.65, 17.32], [-10.94, 3.62, 18.6], [-7.29, 3.64, 18.59], [-7.28, 5.43, 19.9], [-7.28, 1.87, 19.98], [-9.21, 5.4, 21.14], [-9.23, 1.77, 21.28], [-9.21, 3.65, 22.5], [-5.4, 3.66, 22.56], [-7.28, 3.51, 21.69], [-9.1, -1.82, 6.88], [-12.76, 7.12, 6.96], [-9.11, 7.46, 6.96], [-14.58, 7.29, 8.29], [-10.94, 7.29, 8.29], [-7.3, -1.82, 9.6], [-10.93, 5.47, 9.6], [-9.11, -1.82, 10.89], [-12.76, 5.47, 10.88], [-12.76, 7.29, 12.16], [-9.11, 7.29, 12.16], [-10.94, -3.65, 13.45], [-10.94, 7.29, 13.45], [-7.29, -1.82, 14.74], [-10.94, 5.47, 14.74], [-9.11, -1.82, 16.03], [-12.76, 5.47, 16.03], [-12.76, 7.29, 17.32], [-9.11, 7.29, 17.32], [-10.94, -3.63, 18.61], [-10.94, 7.32, 18.6], [-7.26, -1.79, 19.89], [-10.95, 5.46, 19.8], [-9.12, -1.75, 21.13], [-12.76, 5.51, 21.1], [-12.95, 7.34, 22.29], [-9.11, 7.21, 22.37], [-11.08, 7.22, 23.12], [-12.75, 1.82, 6.88], [-1.82, 3.48, 6.96], [-9.11, 0.17, 6.96], [-3.64, 3.65, 8.29], [-10.94, -0.0, 8.29], [-10.94, 1.82, 9.6], [-10.93, -1.83, 9.6], [-12.76, 1.82, 10.89], [-1.82, 1.82, 10.88], [-1.82, 3.65, 12.16], [-9.11, 0.0, 12.16], [-3.65, 3.65, 13.45], [-10.94, 0.0, 13.45], [-10.94, 1.82, 14.74], [-10.94, -1.82, 14.74], [-1.82, 5.47, 16.03], [-1.82, 1.82, 16.03], [-1.82, 3.65, 17.32], [-9.11, -0.0, 17.32], [-3.64, 3.64, 18.62], [-10.95, 0.0, 18.61], [-10.95, 1.81, 19.89], [-10.96, -1.8, 19.86], [-12.73, 1.74, 21.27], [-1.83, 1.84, 21.24], [-1.85, 3.6, 22.64], [-8.99, -0.02, 22.53], [-10.84, -0.49, 23.38], [-5.46, 9.12, 6.88], [-5.47, 7.12, 6.96], [-12.76, 3.81, 6.96], [-7.29, 7.29, 8.29], [-3.64, 7.29, 8.29], [-3.65, 9.11, 9.6], [-3.64, 5.47, 9.6], [-5.47, 9.11, 10.89], [-5.47, 5.47, 10.88], [-5.47, 7.29, 12.16], [-12.76, 3.65, 12.16], [-7.29, 7.29, 13.45], [-3.65, 7.29, 13.45], [-3.65, 9.11, 14.74], [-3.65, 5.47, 14.74], [-5.47, 9.11, 16.03], [-5.47, 5.47, 16.03], [-5.47, 7.29, 17.32], [-12.76, 3.65, 17.32], [-7.29, 7.31, 18.6], [-3.64, 7.27, 18.61], [-3.68, 9.11, 19.84], [-3.59, 5.45, 19.9], [-5.52, 9.16, 21.17], [-5.37, 5.41, 21.2], [-5.55, 7.26, 22.39], [-12.69, 3.69, 22.44], [-3.67, 7.98, 23.0], [-5.46, 1.82, 6.88], [-5.47, -0.17, 6.96], [-1.82, 0.17, 6.96], [-7.29, 0.0, 8.29], [-3.64, -0.0, 8.29], [-3.65, 1.82, 9.6], [-7.28, 9.11, 9.6], [-5.47, 1.82, 10.89], [-5.47, -1.82, 10.88], [-5.47, -0.0, 12.16], [-1.82, 0.0, 12.16], [-7.29, -0.0, 13.45], [-3.65, 0.0, 13.45], [-3.65, 1.82, 14.74], [-7.29, 9.11, 14.74], [-5.47, 1.82, 16.03], [-5.47, -1.82, 16.03], [-5.47, 0.0, 17.32], [-1.82, 0.0, 17.32], [-7.29, -0.03, 18.6], [-3.64, 0.01, 18.62], [-3.63, 1.83, 19.89], [-7.31, 9.12, 19.87], [-5.32, 1.8, 21.32], [-5.44, -1.76, 21.24], [-5.49, -0.0, 22.59], [-1.75, 0.0, 22.47], [-3.58, 0.1, 23.5], [-7.58, 2.1, 46.88], [-5.22, 1.1, 46.14], [-6.71, 5.58, 45.99], [-6.39, -1.44, 44.94], [-8.15, 3.8, 44.75], [-7.54, 8.07, 44.1], [-5.51, 2.0, 43.78], [-8.89, 6.06, 42.97], [-6.77, -0.32, 42.59], [-8.0, 9.45, 41.9], [-7.99, 3.35, 41.13], [-6.75, 5.71, 40.49], [-5.26, 1.19, 40.09], [-9.16, 6.85, 39.25], [-7.52, 1.91, 38.91], [-4.41, -1.34, 38.45], [-6.41, 4.67, 38.12], [-6.67, -0.62, 37.27], [-8.83, 5.81, 36.87], [-7.59, 8.16, 36.23], [-7.59, 2.08, 35.43], [-5.19, 0.94, 34.79], [-6.68, 5.46, 34.4], [-6.41, -1.41, 33.54], [-8.05, 3.52, 33.21], [-7.52, 7.98, 32.75], [-5.52, 1.99, 32.42], [-8.9, 6.05, 31.57], [-6.75, -0.37, 31.16], [-7.99, 9.43, 30.53], [-8.01, 3.36, 29.77], [-6.8, 5.79, 29.14], [-5.26, 1.24, 28.72], [-9.12, 6.89, 27.82], [-7.52, 2.02, 27.59], [-4.57, -1.32, 27.21], [-6.44, 4.62, 26.78], [-6.73, -0.69, 25.84], [-8.73, 6.01, 25.32], [-7.49, 8.36, 25.02], [-3.93, 3.31, 46.88], [-1.58, 2.32, 46.14], [-3.06, 6.79, 45.99], [-2.75, -0.22, 44.94], [-4.5, 5.02, 44.75], [-3.9, 9.29, 44.1], [-1.87, 3.22, 43.78], [-5.25, 7.27, 42.97], [-3.12, 0.89, 42.59], [-4.35, 10.66, 41.9], [-4.35, 4.57, 41.13], [-3.11, 6.92, 40.49], [-1.61, 2.41, 40.09], [-5.52, 8.07, 39.25], [-3.88, 3.13, 38.91], [-0.77, -0.12, 38.45], [-2.77, 5.88, 38.12], [-3.03, 0.6, 37.27], [-5.19, 7.02, 36.87], [-3.94, 9.38, 36.23], [-3.94, 3.3, 35.43], [-1.54, 2.16, 34.79], [-3.03, 6.67, 34.4], [-2.77, -0.2, 33.54], [-4.41, 4.74, 33.21], [-3.88, 9.19, 32.75], [-1.87, 3.2, 32.42], [-5.26, 7.26, 31.57], [-3.11, 0.85, 31.16], [-4.35, 10.64, 30.53], [-4.34, 4.6, 29.76], [-3.16, 7.12, 29.14], [-1.6, 2.33, 28.45], [-5.49, 8.09, 27.95], [-4.02, 3.29, 27.57], [-1.11, 0.47, 26.52], [-2.79, 5.85, 26.75], [-3.47, 0.75, 25.52], [-5.23, 7.04, 25.59], [-3.76, 9.09, 24.74], [-11.22, 0.88, 46.88], [-8.87, -0.12, 46.14], [-10.36, 4.36, 45.99], [-10.04, -2.65, 44.94], [-11.79, 2.59, 44.75], [-11.19, 6.86, 44.1], [-9.16, 0.79, 43.78], [-12.54, 4.84, 42.97], [-10.41, -1.54, 42.59], [-11.64, 8.23, 41.9], [-11.64, 2.14, 41.13], [-10.4, 4.49, 40.49], [-8.9, -0.02, 40.09], [-12.81, 5.64, 39.25], [-11.17, 0.7, 38.91], [-8.06, -2.55, 38.45], [-10.06, 3.45, 38.12], [-10.32, -1.83, 37.27], [-12.48, 4.59, 36.87], [-11.24, 6.95, 36.23], [-11.23, 0.87, 35.43], [-8.83, -0.27, 34.79], [-10.32, 4.24, 34.4], [-10.06, -2.63, 33.54], [-11.7, 2.31, 33.21], [-11.17, 6.76, 32.75], [-9.17, 0.77, 32.42], [-12.55, 4.83, 31.57], [-10.4, -1.58, 31.16], [-11.64, 8.21, 30.53], [-11.65, 2.19, 29.74], [-10.46, 4.6, 29.08], [-8.99, -0.01, 28.66], [-12.8, 5.53, 27.87], [-11.26, 0.95, 27.5], [-8.41, -2.12, 27.04], [-9.95, 3.45, 26.74], [-10.54, -1.41, 25.33], [-12.37, 4.39, 25.53], [-11.2, 6.83, 25.09]], "relaxed_positions_A": [[-9.1, 5.47, 6.88], [-9.11, 3.48, 6.96], [-5.47, 3.81, 6.96], [-10.94, 3.65, 8.29], [-7.29, 3.64, 8.29], [-7.3, 5.47, 9.6], [-7.28, 1.82, 9.6], [-9.11, 5.47, 10.89], [-9.11, 1.82, 10.88], [-9.11, 3.65, 12.16], [-5.47, 3.65, 12.16], [-10.94, 3.65, 13.45], [-7.29, 3.65, 13.45], [-7.29, 5.47, 14.74], [-7.29, 1.82, 14.74], [-9.11, 5.47, 16.03], [-9.11, 1.82, 16.03], [-9.11, 3.65, 17.32], [-5.47, 3.65, 17.32], [-10.95, 3.62, 18.6], [-7.29, 3.63, 18.59], [-7.28, 5.43, 19.9], [-7.28, 1.86, 19.99], [-9.19, 5.38, 21.13], [-9.23, 1.76, 21.29], [-9.21, 3.65, 22.55], [-5.38, 3.65, 22.6], [-7.28, 3.49, 21.79], [-9.1, -1.82, 6.88], [-12.76, 7.12, 6.96], [-9.11, 7.46, 6.96], [-14.58, 7.29, 8.29], [-10.94, 7.29, 8.29], [-7.3, -1.82, 9.6], [-10.93, 5.47, 9.6], [-9.11, -1.82, 10.89], [-12.76, 5.47, 10.88], [-12.76, 7.29, 12.16], [-9.11, 7.29, 12.16], [-10.94, -3.65, 13.45], [-10.94, 7.29, 13.45], [-7.29, -1.82, 14.74], [-10.94, 5.47, 14.74], [-9.11, -1.82, 16.03], [-12.76, 5.47, 16.03], [-12.76, 7.29, 17.32], [-9.11, 7.29, 17.32], [-10.94, -3.62, 18.6], [-10.93, 7.31, 18.6], [-7.27, -1.8, 19.9], [-10.95, 5.45, 19.81], [-9.13, -1.76, 21.13], [-12.76, 5.53, 21.09], [-12.97, 7.34, 22.31], [-9.12, 7.21, 22.36], [-11.09, 7.23, 23.11], [-12.75, 1.82, 6.88], [-1.82, 3.48, 6.96], [-9.11, 0.17, 6.96], [-3.64, 3.65, 8.29], [-10.94, -0.0, 8.29], [-10.94, 1.82, 9.6], [-10.93, -1.83, 9.6], [-12.76, 1.82, 10.89], [-1.82, 1.82, 10.88], [-1.82, 3.65, 12.16], [-9.11, 0.0, 12.16], [-3.65, 3.65, 13.45], [-10.94, 0.0, 13.45], [-10.94, 1.82, 14.74], [-10.94, -1.82, 14.74], [-1.82, 5.47, 16.03], [-1.82, 1.82, 16.03], [-1.82, 3.65, 17.32], [-9.11, 0.0, 17.32], [-3.64, 3.64, 18.61], [-10.95, 0.0, 18.6], [-10.95, 1.81, 19.91], [-10.96, -1.79, 19.87], [-12.73, 1.73, 21.27], [-1.83, 1.84, 21.24], [-1.86, 3.6, 22.67], [-8.98, -0.02, 22.55], [-10.85, -0.48, 23.35], [-5.46, 9.12, 6.88], [-5.47, 7.12, 6.96], [-12.76, 3.81, 6.96], [-7.29, 7.29, 8.29], [-3.64, 7.29, 8.29], [-3.65, 9.11, 9.6], [-3.64, 5.47, 9.6], [-5.47, 9.11, 10.89], [-5.47, 5.47, 10.88], [-5.47, 7.29, 12.16], [-12.76, 3.65, 12.16], [-7.29, 7.29, 13.45], [-3.65, 7.29, 13.45], [-3.65, 9.11, 14.74], [-3.65, 5.47, 14.74], [-5.47, 9.11, 16.03], [-5.47, 5.47, 16.03], [-5.47, 7.29, 17.32], [-12.76, 3.65, 17.32], [-7.29, 7.31, 18.6], [-3.64, 7.27, 18.61], [-3.68, 9.11, 19.85], [-3.6, 5.44, 19.91], [-5.52, 9.18, 21.16], [-5.37, 5.38, 21.2], [-5.56, 7.25, 22.39], [-12.69, 3.69, 22.45], [-3.68, 8.01, 22.95], [-5.46, 1.82, 6.88], [-5.47, -0.17, 6.96], [-1.82, 0.17, 6.96], [-7.29, 0.0, 8.29], [-3.64, -0.0, 8.29], [-3.65, 1.82, 9.6], [-7.28, 9.11, 9.6], [-5.47, 1.82, 10.89], [-5.47, -1.82, 10.88], [-5.47, 0.0, 12.16], [-1.82, 0.0, 12.16], [-7.29, 0.0, 13.45], [-3.65, 0.0, 13.45], [-3.65, 1.82, 14.74], [-7.29, 9.11, 14.74], [-5.47, 1.82, 16.03], [-5.47, -1.82, 16.03], [-5.47, 0.0, 17.32], [-1.82, 0.0, 17.32], [-7.29, -0.04, 18.59], [-3.64, 0.02, 18.61], [-3.63, 1.83, 19.9], [-7.31, 9.12, 19.87], [-5.33, 1.8, 21.32], [-5.44, -1.73, 21.23], [-5.49, 0.0, 22.61], [-1.75, 0.0, 22.48], [-3.57, 0.05, 23.53], [-7.56, 2.1, 46.84], [-5.2, 1.1, 46.1], [-6.69, 5.58, 45.95], [-6.37, -1.43, 44.9], [-8.13, 3.8, 44.71], [-7.52, 8.07, 44.07], [-5.49, 2.0, 43.75], [-8.87, 6.06, 42.93], [-6.75, -0.32, 42.55], [-7.98, 9.45, 41.87], [-7.97, 3.35, 41.1], [-6.73, 5.71, 40.46], [-5.24, 1.19, 40.06], [-9.14, 6.85, 39.21], [-7.5, 1.91, 38.87], [-4.39, -1.34, 38.42], [-6.39, 4.67, 38.09], [-6.66, -0.62, 37.24], [-8.81, 5.81, 36.84], [-7.57, 8.16, 36.19], [-7.57, 2.08, 35.4], [-5.17, 0.94, 34.76], [-6.66, 5.46, 34.36], [-6.39, -1.41, 33.5], [-8.03, 3.52, 33.18], [-7.51, 7.98, 32.72], [-5.5, 1.99, 32.38], [-8.88, 6.05, 31.53], [-6.73, -0.37, 31.13], [-7.97, 9.43, 30.5], [-8.01, 3.37, 29.74], [-6.8, 5.79, 29.07], [-5.24, 1.23, 28.72], [-9.08, 6.86, 27.75], [-7.51, 2.03, 27.57], [-4.58, -1.33, 27.18], [-6.41, 4.6, 26.74], [-6.74, -0.68, 25.83], [-8.7, 6.04, 25.19], [-7.49, 8.42, 24.96], [-3.91, 3.31, 46.84], [-1.56, 2.32, 46.1], [-3.05, 6.8, 45.95], [-2.73, -0.22, 44.9], [-4.48, 5.02, 44.71], [-3.88, 9.29, 44.07], [-1.85, 3.22, 43.75], [-5.23, 7.27, 42.93], [-3.1, 0.89, 42.55], [-4.33, 10.67, 41.87], [-4.33, 4.57, 41.1], [-3.09, 6.92, 40.46], [-1.59, 2.41, 40.06], [-5.5, 8.07, 39.21], [-3.86, 3.13, 38.87], [-0.75, -0.12, 38.42], [-2.75, 5.88, 38.09], [-3.01, 0.6, 37.24], [-5.17, 7.03, 36.84], [-3.93, 9.38, 36.19], [-3.92, 3.3, 35.4], [-1.52, 2.16, 34.76], [-3.01, 6.68, 34.36], [-2.75, -0.2, 33.5], [-4.39, 4.74, 33.18], [-3.86, 9.19, 32.72], [-1.86, 3.2, 32.38], [-5.24, 7.27, 31.53], [-3.09, 0.85, 31.13], [-4.33, 10.65, 30.5], [-4.32, 4.61, 29.75], [-3.16, 7.13, 29.08], [-1.58, 2.33, 28.48], [-5.5, 8.11, 27.91], [-4.01, 3.3, 27.57], [-1.09, 0.45, 26.58], [-2.79, 5.87, 26.72], [-3.44, 0.74, 25.55], [-5.23, 7.09, 25.51], [-3.75, 9.12, 24.7], [-11.2, 0.88, 46.84], [-8.85, -0.11, 46.1], [-10.34, 4.37, 45.95], [-10.02, -2.65, 44.9], [-11.77, 2.59, 44.71], [-11.17, 6.86, 44.07], [-9.14, 0.79, 43.75], [-12.52, 4.84, 42.93], [-10.39, -1.54, 42.55], [-11.62, 8.24, 41.87], [-11.62, 2.14, 41.1], [-10.38, 4.49, 40.46], [-8.88, -0.02, 40.06], [-12.79, 5.64, 39.21], [-11.15, 0.7, 38.87], [-8.04, -2.55, 38.42], [-10.04, 3.45, 38.09], [-10.3, -1.83, 37.24], [-12.46, 4.6, 36.84], [-11.22, 6.95, 36.19], [-11.21, 0.87, 35.4], [-8.81, -0.27, 34.76], [-10.3, 4.24, 34.36], [-10.04, -2.63, 33.5], [-11.68, 2.31, 33.18], [-11.15, 6.76, 32.72], [-9.15, 0.77, 32.38], [-12.53, 4.84, 31.53], [-10.38, -1.58, 31.13], [-11.62, 8.22, 30.5], [-11.65, 2.2, 29.72], [-10.45, 4.61, 29.01], [-8.98, 0.01, 28.66], [-12.79, 5.55, 27.83], [-11.25, 0.96, 27.49], [-8.45, -2.09, 27.0], [-9.94, 3.43, 26.7], [-10.54, -1.44, 25.33], [-12.37, 4.4, 25.46], [-11.17, 6.83, 25.08]], "largest_force_eV_per_A": 0.043}, "notes_on_the_results": {"warnings": ["BeSe's bare levels, and so the dipole, are those of its partly filled plane, and may be far from a real surface's. So may the line-up, where the crystals hardly bond.", "The joined cell has rearranged, moving an atom of Be in BeSe by 2.0 Å, and another search could end elsewhere.", "Alone, the slab of BeSe has rearranged, moving an atom of Be by 2.0 Å, much as in the joined cell. Its bare levels are that slab's, and the work is measured against it.", "The comparison with measurements had no search of the whole zone, and took every spin–orbit shift from r²SCAN, so it doesn't test how the edges of Bi₂S₃ are found here."], "why_null": "Values of other_endings that aren't known to be sound are left out."}, "run_times": ["structure search with the learned potential PET-MAD and D3 (260 atoms): 590 s on 16 vCPUs (Intel Xeon).", "r²SCAN+rVV10 potentials and edges of a bulk crystal in our DFT code, 2 runs (2 to 20 atoms): 5 to 10 s each on 16 vCPUs (Intel Xeon).", "HSE06 band edges of a bulk crystal in our DFT code (2 atoms): 9 s on 16 vCPUs (AMD EPYC).", "HSE06 band edges of a bulk crystal in our DFT code (20 atoms): 10 s on 60 vCPUs (AMD EPYC).", "r²SCAN+rVV10 relaxation of a slab in our DFT code, 5 runs (120 to 260 atoms): 110 to 1,081 s each on 16 vCPUs (AMD EPYC).", "r²SCAN+rVV10 single point of a slab in our DFT code, 5 runs (120 to 260 atoms): 79 to 441 s each on 16 vCPUs (AMD EPYC, Intel Xeon).", "HSE06 band edges of BeSe, at listed points and over the zone, in our DFT code (2 atoms): 7 s on 16 vCPUs (AMD EPYC).", "HSE06 band edges of Bi₂S₃, at listed points and over the zone, in our DFT code (20 atoms): 26 s on 16 vCPUs (AMD EPYC).", "HSE06 band edges of Bi₂S₃ over the zone, without and with spin–orbit coupling, each started from r²SCAN, in our DFT code (20 atoms): 191 s on 16 vCPUs (Intel Xeon)."]}